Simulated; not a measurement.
{"formula": "Mg4Cu5Zn", "space_group": "P4/mmm", "property": "a calculation that gave no result", "of": {"calculation": "a search for hops in a learned potential", "settings": {"ion": "Cu", "by": "vacancy"}}, "method": {"name": "a search for hops in a learned potential, for the crystal as relaxed in r²SCAN", "program": "UPET 0.3.1, and the DFT code"}, "structure": {"cell": {"a": 3.061, "c": 15.583}, "sites": [["Mg", "2g", 0, 0, 0.1029], ["Mg", "2g", 0, 0, 0.3091], ["Cu", "1c", 0.5, 0.5, 0], ["Cu", "2h", 0.5, 0.5, 0.2061], ["Cu", "2h", 0.5, 0.5, 0.4153], ["Zn", "1b", 0, 0, 0.5]], "relaxed_in": "r²SCAN", "starting_structure": "a guess, made by putting other elements into a known structure and scaling its cell"}, "ground_state": {"method": "r²SCAN", "program": "dft", "energy_above_hull_meV_per_atom": 77, "magnetic_order": "none"}, "notes_on_the_results": {"notes": ["No barrier is given for Cu by vacancies, since the lowest path that was found between Cu's own sites needs a hop of 3.06 Å, while Zn's lie 2.54 Å from them, so that a cycle of jumps through those, which isn't tried, may be lower. So DFT had no sound path to calculate. The search ran in the learned potential PET-MAD, in a supercell of 90 atoms that repeats every 9.2 Å, with the crystal's lattice held. The vacancy and its saddles were then relaxed again in a cell of 180 atoms (13.0 Å), whose energies are given. The vacancy is lowest at Cu1. It is 0.02 eV higher at Cu2 and 0.03 eV higher at Cu3. Energies are counted from the vacancy's lowest form. The vacancy's lowest hops are one from Cu3 to Cu3, of 2.64 Å along c, with its saddle at 0.79 eV; one from Cu3 to Cu3, of 3.06 Å along a, at 1.19 eV; one from Cu1 to Cu1, of 3.06 Å along a, at 1.36 eV; one from Cu2 to Cu2, of 3.06 Å along a, at 1.46 eV; one from Cu3 to Cu3, of 4.04 Å in the ac plane, at 1.50 eV. Of 12 candidate hops, 10 were followed to a saddle. As the potential relaxes them, without DFT, the hops that it followed to a saddle cross the crystal in the ab plane at 1.19 eV, which fails a check and may be far off. That figure doesn't count as a value. Every barrier, place, length and energy here, but the perfect crystal's, comes from structures that the learned potential relaxed and DFT didn't. Within one search, any second potential only recalculates the energies, with no atom moved, and its figures aren't given here."]}, "run_times": {"this_calculation": ["The learned potential PET-MAD, relaxations and nudged elastic bands for a vacancy's hops, then single points of the smaller cell in PET-OMat (89 atoms, at least 10 paths, minima and saddles relaxed again with 179 atoms): 16 min on 16 vCPUs (Intel Xeon)."]}}